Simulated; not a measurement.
{"property": "how strain changes a point defect's energies", "host": "wurtzite GaN", "formula": "GaN", "defect": "Cd on a site of Ga paired with an interstitial H", "symbol": "Cd_Ga–H_i", "method": "Plane-wave PAW DFT, in a supercell of 156 sites with one k-point away from Γ, Gaussian smearing of 0.01 eV and no symmetry, at 0 K and without vibrations, dispersion or spin–orbit coupling. Each charge starts from its own lowest site, structure and spin, which a search of many sites, rebonded shapes and random moves had found in r²SCAN and HSE06, without strain and with an older build. HSE06 relaxed the atoms to 0.005 eV/Å without strain, and to 0.01 at each strain of the series. DD-r²SCAN and r²SCAN each moved the atoms again, without strain. Each method has its own lattice and elastic constants, and its cutoff's middle is 510 eV in HSE06, 570 eV in DD-r²SCAN and 570 eV in r²SCAN. DD-r²SCAN is a dielectric-dependent global hybrid on r²SCAN, whose 18.4% of exact exchange is the inverse of r²SCAN's optical permittivity. G₀W₀ gives only the slope of the host's gap, on r²SCAN's orbitals and lattice and among 6×6×2 k-points, and warned that its gap or screening isn't converged. Each relaxed cell was searched for lower electronic states. A strained one starts from the unstrained structure and magnetic order, so another form may come lower under strain. Dipoles come from the stress less the perfect supercell's, averaged over the defect's own symmetry.", "known_error": "Against measurements, and as a share of their mean size, HSE06 missed the volumes of 12 dopants in Si, Ge, GaAs and diamond by 20% on average, the pressure shifts of 16 levels in Si, Ge, GaAs and InP by 19%, and the traceless dipoles of 6 defects in Si and diamond by 26%, with every clear sign right. Most of those levels' shifts are largely the band's own. No other host was checked, and so no oxide or nitride.", "definitions": "Strain and stress are positive in tension. The conventional cell's a lies along x and its b in the plane of x and y, and tensors are listed as xx, yy, zz, yz, xz and xy. The elastic dipole is minus the formation energy's slope in the strain, with the atoms' chemical potentials fixed. The relaxation volume is that energy's slope in the pressure, where 1 Å³ is 6.24 meV/GPa. It's the crystal's change of volume at a fixed number of sites. An atom's listed neighbours are only its nearest, and may leave out bonds that are over about a tenth longer. Under biaxial strain the crystal is a film on the named plane with a free face, and under uniaxial stress a bar along the named direction with free sides, both by linear elasticity. Slopes are for the printed orientation under each equivalent plane or direction. The series takes at each sign the one that lowers the energy most, as if the defect could turn. The values hold only for the printed form and its copies under the host's symmetry. Any form on an unlike site or along an unlike bond (basal instead of along c, or the reverse) wasn't strained, though it can lie close in energy and have slopes of the other sign.", "notes": [], "host_crystal": {"space_group": "P6_3mc", "a_b_c_Å": {"HSE06": [3.185, 3.185, 5.178], "DD-r²SCAN": [3.171, 3.171, 5.157], "r²SCAN": [3.184, 3.184, 5.184]}, "volume_per_atom_Å3": {"HSE06": 11.37, "DD-r²SCAN": 11.23, "r²SCAN": 11.38}, "bulk_modulus_GPa": {"HSE06": 199, "DD-r²SCAN": 209, "r²SCAN": 196}, "elastic_constants_in_HSE06_GPa": {"C11": 368, "C12": 134, "C13": 96, "C33": 402, "C44": 101, "C66": 117}, "band_gap_eV": {"HSE06": 3.22, "DD-r²SCAN": 3.81, "r²SCAN": 2.37}, "gap_under_pressure_meV_per_GPa": {"HSE06": 38.6, "DD-r²SCAN": 37.6, "r²SCAN": 35.7, "G₀W₀": 46.2}}, "states": [{"charge": 0, "net_spin_μB": 0, "structure_in_HSE06": {"point_group_within_0.1_Å": "m", "in_words": "One Cd has 3 N at 2.15 Å and 1 N at 2.37 Å, and lies on a site of Ga, which in the perfect crystal has 4 neighbours at a mean 1.95 Å. One H lies between the sites, with 1 N at 1.02 Å. The host's other largest moves are N by 0.41 Å.", "nearest_atoms_Å": ["H 1.39 -0.80 -0.55", "Cd -1.39 0.80 0.55", "N 0.55 -0.32 -0.23", "N -1.36 0.78 2.70", "N -1.35 2.83 -0.17", "N -3.13 -0.24 -0.17"]}, "Bader_charges_and_volumes_in_HSE06": "Cd +1.05 e and 15.4 Å³; H +0.36 e and 2.1 Å³; the perfect host's Ga +1.69 e and 9.1 Å³; the perfect host's N -1.69 e and 13.7 Å³", "elastic_dipole_eV": {"HSE06": [12.4, 14.3, 14.6, -0.7, 1.2, 1.7], "DD-r²SCAN": [12.9, 14.8, 15.1, -0.7, 1.2, 1.7], "r²SCAN": [12.3, 14.2, 14.6, -0.7, 1.2, 1.6]}, "relaxation_volume_Å3": {"HSE06": 11.1, "DD-r²SCAN": 11.0, "r²SCAN": 11.2}, "slopes_of_the_formation_energy": {"meV_per_%_of_biaxial_strain": {"(0 0 1)": {"HSE06": -196, "DD-r²SCAN": -204, "r²SCAN": -197}}, "meV_per_%_of_strain_under_uniaxial_stress": {"[1 0 0], [0 1 0]": {"HSE06": -54, "DD-r²SCAN": -56, "r²SCAN": -54}, "[1 1 0]": {"HSE06": -92, "DD-r²SCAN": -94, "r²SCAN": -92}}}}], "agreement_of_the_methods": "Each of the defect's volumes and slopes has 3 methods. Of the 4 that aren't close to zero, they agree on every sign, and their range is a median 3% of the largest size.", "series_in_HSE06": {"hydrostatic_pressure": {"volume_change_%": [-1.5, 0.0, 1.5], "pressure_GPa": [3.09, 0.0, -2.88], "band_gap_eV": [3.341, 3.225, 3.11], "charge_0": {"change_in_formation_energy_meV": [209, 0, -204], "mean_distance_from_Cd_to_its_4_nearest_N_Å": [2.191, 2.204, 2.217], "mean_distance_from_H_to_its_1_nearest_N_Å": [1.022, 1.023, 1.024]}}, "biaxial_strain_on_(0 0 1)": {"strain_%": [-2.0, -1.0, 0.0, 1.0, 2.0], "stress_GPa": [-9.77, -4.71, 0.0, 4.37, 8.4], "volume_change_per_unit_strain": 1.52, "band_gap_eV": [3.321, 3.282, 3.225, 3.094, 2.944], "charge_0": {"change_in_formation_energy_meV": [382, 194, 0, -198, -400], "mean_distance_from_Cd_to_its_4_nearest_N_Å": [2.175, 2.189, 2.204, 2.219, 2.236], "mean_distance_from_H_to_its_1_nearest_N_Å": [1.022, 1.022, 1.023, 1.024, 1.024]}}, "uniaxial_stress_along_[1 0 0]_unless_another_is_named": {"strain_%": [-1.0, 0.0, 1.0], "stress_GPa": [-3.15, 0.0, 3.02], "volume_change_per_unit_strain": 0.52, "band_gap_eV": [3.206, 3.225, 3.166], "charge_0": {"direction": ["[1 0 0]", null, "[1 1 0]"], "change_in_formation_energy_meV": [52, 0, -94], "mean_distance_from_Cd_to_its_4_nearest_N_Å": [2.198, 2.204, 2.208], "mean_distance_from_H_to_its_1_nearest_N_Å": [1.023, 1.023, 1.023]}}}, "run_times": ["HSE06 relaxation and search for lower states of the perfect supercell, in the DFT code (156 atoms): 30 s on one H200.", "HSE06 relaxation and search for lower states, in the DFT code (157 atoms): 31 s on one H100.", "HSE06 relaxations and searches for lower states under strain of the perfect supercell, in the DFT code, 3 runs (156 atoms): 46 to 88 s each on one H200.", "HSE06 relaxations and searches for lower states under strain of the perfect supercell, in the DFT code (156 atoms): 52 s on one H100.", "HSE06 relaxations and searches for lower states under strain, in the DFT code (157 atoms): 183 s on one H100.", "DD-r²SCAN relaxation and search for lower states of the perfect supercell, in the DFT code (156 atoms): 40 s on one H200.", "DD-r²SCAN relaxation and search for lower states, in the DFT code (157 atoms): 38 s on one H100.", "r²SCAN relaxation and search for lower states of the perfect supercell, in the DFT code (156 atoms): 181 s on 8 vCPUs (AMD EPYC).", "r²SCAN relaxation and search for lower states, in the DFT code (157 atoms): 170 s on 8 vCPUs (AMD EPYC 9755)."]}